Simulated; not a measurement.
{"property": "how strain changes a point defect's energies", "host": "α-quartz", "formula": "SiO2", "defect": "Al on a site of Si paired with an interstitial K", "symbol": "Al_Si–K_i", "method": "Plane-wave PAW DFT, in a supercell of 144 sites with one k-point away from Γ, Gaussian smearing of 0.01 eV and no symmetry, at 0 K and without vibrations, dispersion or spin–orbit coupling. Each charge starts from its own lowest site, structure and spin, which a search of many sites, rebonded shapes and random moves had found in r²SCAN and HSE06, without strain and with an older build. HSE06 relaxed the atoms to 0.005 eV/Å without strain, and to 0.01 at each strain of the series. DD-r²SCAN and r²SCAN each moved the atoms again, without strain. Each method has its own lattice and elastic constants, and its cutoff's middle is 510 eV in HSE06, 570 eV in DD-r²SCAN and 570 eV in r²SCAN. DD-r²SCAN is a dielectric-dependent global hybrid on r²SCAN, whose 41.7% of exact exchange is the inverse of r²SCAN's optical permittivity. G₀W₀ gives only the slope of the host's gap, on r²SCAN's orbitals and lattice and among 4×4×2 k-points, and warned that its gap or screening isn't converged. Each relaxed cell was searched for lower electronic states, with an open shell's net spin held. A strained one starts from the unstrained structure and magnetic order, so another form may come lower under strain. Dipoles come from the stress less the perfect supercell's, averaged over the defect's own symmetry. Charged formation energies have Kumagai and Oba's correction, with r²SCAN's static permittivity and its slope in the strain. Their dipoles take the band edge's own slope, in place of the program's estimated offset.", "known_error": "Against measurements, and as a share of their mean size, HSE06 missed the volumes of 12 dopants in Si, Ge, GaAs and diamond by 20% on average, the pressure shifts of 16 levels in Si, Ge, GaAs and InP by 19%, and the traceless dipoles of 6 defects in Si and diamond by 26%, with every clear sign right. Most of those levels' shifts are largely the band's own. No other host was checked, and so no oxide or nitride.", "definitions": "Strain and stress are positive in tension. The conventional cell's a lies along x and its b in the plane of x and y, and tensors are listed as xx, yy, zz, yz, xz and xy. The elastic dipole is minus the formation energy's slope in the strain, with the atoms' chemical potentials fixed. The relaxation volume is that energy's slope in the pressure, where 1 Å³ is 6.24 meV/GPa. It's the crystal's change of volume at a fixed number of sites. An atom's listed neighbours are only its nearest, and may leave out bonds that are over about a tenth longer. A charged defect's values depend on where its electrons go, and have the Fermi level tied to the valence band's top unless they name the conduction band. Where a strain splits either edge, dipoles and slopes take its mean, while the series takes the highest valence state and the lowest conduction one. Under biaxial strain the crystal is a film on the named plane with a free face, and under uniaxial stress a bar along the named direction with free sides, both by linear elasticity. Slopes are for the printed orientation under each equivalent plane or direction. The series takes at each sign the one that lowers the energy most, as if the defect could turn. Each charge is oriented and turned by itself, so the difference of two charges' printed slopes needn't be a level's. The values hold only for the printed form and its copies under the host's symmetry. Any form on an unlike site or along an unlike bond wasn't strained, though it can lie close in energy and have slopes of the other sign.", "notes": ["In this host relaxation volumes, and the slopes that follow from them, can depend on the supercell's size. In r²SCAN a larger supercell changed 5 of 14 tested states' relaxation volumes in this host by 12 to 26%.", "A charged state's volume from the pressure series' energies is rough in this host. A level that involves a strongly relaxed state can depend on the cell. ", "By the search it can also take the charge -2, at which it wasn't strained.", "All the methods share a supercell and k-point that needn't have the host's symmetry. Where an unpaired electron has nearly equal orbitals to choose from, that can pick one or turn the dipole.", "In HSE06 even the far atoms around the charge +1 moved by a mean 0.14 Å, so its dipole probably depends on the supercell.", "In HSE06 even the far atoms around the charge 0 moved by a mean 0.11 Å, so its dipole probably depends on the supercell."], "host_crystal": {"space_group": "P3_221", "a_b_c_Å": {"HSE06": [4.982, 4.982, 5.467], "DD-r²SCAN": [4.904, 4.904, 5.392], "r²SCAN": [4.919, 4.919, 5.416]}, "volume_per_atom_Å3": {"HSE06": 13.06, "DD-r²SCAN": 12.48, "r²SCAN": 12.61}, "bulk_modulus_GPa": {"HSE06": 32, "DD-r²SCAN": 36, "r²SCAN": 38}, "elastic_constants_in_HSE06_GPa": {"C11": 87, "C12": -3, "C13": 7, "C14": 20, "C24": -20, "C33": 94, "C44": 55, "C56": 20, "C66": 45}, "band_gap_eV": {"HSE06": 7.7, "DD-r²SCAN": 10.63, "r²SCAN": 6.61}, "gap_under_pressure_meV_per_GPa": {"HSE06": 105.0, "DD-r²SCAN": 129.0, "r²SCAN": 93.1, "G₀W₀": 77.2}, "dipole_to_add_per_unit_charge_for_the_conduction_band_in_HSE06_eV": [3.5, 3.5, 3.0, 0.0, 0.0, 0.0]}, "states": [{"charge": 1, "net_spin_μB": 1, "structure_in_HSE06": {"point_group_within_0.04_Å": "1", "in_words": "One Al has 4 O at 1.68 to 1.80 Å, and lies 0.29 Å from a site of Si, which in the perfect crystal has 4 neighbours at a mean 1.61 Å. One K lies between the sites, with 6 O at 2.44 to 2.75 Å, 4 Si at 3.00 to 3.16 Å, 1 O at 3.00 Å, 1 Al at 3.22 Å and 1 Si at 3.39 Å. One O has 2 Si at 1.63 Å, and lies 0.65 Å from a site of O, which in the perfect crystal has 2 neighbours at a mean 1.61 Å. The host's other largest moves are O by 0.61 Å, Si by 0.51 Å, O by 0.49 Å and O by 0.46 Å. The largest moments, in μB, are 0.55 on O and 0.32 on O.", "nearest_atoms_Å": ["Al -1.53 0.67 -1.70", "O 1.96 0.02 0.98", "K -0.30 -0.88 0.84", "Si 1.54 1.23 2.00", "Si 2.72 -1.18 0.18", "O -2.41 1.34 -2.96", "O -2.17 -0.68 -0.85", "O -0.80 1.74 -0.52", "O 0.18 0.37 -2.19", "O -2.24 -2.33 1.19", "O 1.59 -2.17 -0.45", "O 0.26 0.70 2.87", "O -0.08 -3.05 2.52", "Si -3.16 -1.45 0.15", "Si -1.52 -3.57 1.95", "Si -1.19 0.85 3.61", "O -4.10 -2.47 -0.65"]}, "Bader_charges_and_volumes_in_HSE06": "Al +2.59 e and 3.6 Å³; K +0.85 e and 16.6 Å³; O -1.68 e and 16.2 Å³; the perfect host's O -1.68 e and 18.2 Å³; the perfect host's Si +3.35 e and 2.7 Å³", "elastic_dipole_eV": {"HSE06": [11.8, 7.5, 4.8, -2.8, 3.1, 5.5], "DD-r²SCAN": [12.8, 8.8, 7.3, -2.3, 2.9, 5.5], "r²SCAN": [13.6, 8.9, 6.9, -2.3, 2.7, 5.3]}, "relaxation_volume_Å3": {"HSE06": 41.4, "DD-r²SCAN": 43.5, "r²SCAN": 42.3}, "relaxation_volume_with_the_Fermi_level_at_the_conduction_band_Å3": {"HSE06": 58.3, "DD-r²SCAN": 64.2, "r²SCAN": 57.2}, "slopes_of_the_formation_energy": {"meV_per_%_of_biaxial_strain": {"(0 0 1)": {"HSE06": -186, "DD-r²SCAN": -204, "r²SCAN": -209}}, "meV_per_%_of_strain_under_uniaxial_stress": {"[1 0 0]": {"HSE06": -122, "DD-r²SCAN": -119, "r²SCAN": -123}, "[1 1 0]": {"HSE06": -112, "DD-r²SCAN": -115, "r²SCAN": -114}, "[0 1 0]": {"HSE06": -33, "DD-r²SCAN": -26, "r²SCAN": -25}}}}, {"charge": 0, "net_spin_μB": 0, "structure_in_HSE06": {"point_group_within_0.1_Å": "1", "in_words": "One K lies between the sites, with 6 O at 2.40 to 2.77 Å, 1 Al at 2.96 Å and 5 Si at 2.99 to 3.32 Å. One Al has 4 O at 1.70 to 1.77 Å, and lies 0.50 Å from a site of Si, which in the perfect crystal has 4 neighbours at a mean 1.61 Å. One O has 1 Si at 1.58 Å and 1 Al at 1.77 Å, and lies 0.64 Å from a site of O, which in the perfect crystal has 2 neighbours at a mean 1.61 Å. The host's other largest moves are O by 0.61 Å, O by 0.57 Å, O by 0.49 Å and O by 0.42 Å.", "nearest_atoms_Å": ["O 0.86 -0.17 -0.44", "K -1.39 -0.96 -0.27", "Al 0.46 1.16 0.65", "Si 1.56 -1.38 -1.20", "O 1.87 1.50 1.53", "O -0.22 2.43 -0.28", "O -0.85 0.58 1.68", "O -3.28 -2.52 -0.29", "O -3.08 -0.75 -2.26", "O 0.42 -2.42 -1.77", "O -1.18 -3.29 1.13", "Si -4.14 -1.55 -1.30", "Si -2.61 -3.77 0.51", "Si -2.29 0.69 2.34", "Si -2.49 0.59 -2.98", "O 3.07 1.56 3.82", "O -5.09 -2.48 -2.17"]}, "Bader_charges_and_volumes_in_HSE06": "K +0.85 e and 16.7 Å³; Al +2.59 e and 3.4 Å³; O -1.68 e and 17.4 Å³", "elastic_dipole_eV": {"HSE06": [12.8, 6.8, 6.3, 0.4, 1.0, -0.6], "DD-r²SCAN": [14.6, 7.9, 7.5, 0.7, 1.3, -0.3], "r²SCAN": [14.8, 8.3, 7.8, 0.7, 1.4, -0.1]}, "relaxation_volume_Å3": {"HSE06": 44.1, "DD-r²SCAN": 45.5, "r²SCAN": 44.2}, "slopes_of_the_formation_energy": {"meV_per_%_of_biaxial_strain": {"(0 0 1)": {"HSE06": -187, "DD-r²SCAN": -213, "r²SCAN": -213}}, "meV_per_%_of_strain_under_uniaxial_stress": {"[1 0 0]": {"HSE06": -119, "DD-r²SCAN": -126, "r²SCAN": -124}, "[1 1 0]": {"HSE06": -66, "DD-r²SCAN": -66, "r²SCAN": -66}, "[0 1 0]": {"HSE06": -83, "DD-r²SCAN": -81, "r²SCAN": -76}}}}], "levels": [{"transition": "(+1/0)", "notes": ["In r²SCAN it lies outside the gap."], "above_the_valence_band_eV": {"HSE06": 0.55, "DD-r²SCAN": 2.2, "r²SCAN": -0.03}, "growth_of_its_distance_from_the_valence_band_meV_per_GPa": {"HSE06": 17, "DD-r²SCAN": 12, "r²SCAN": 12}, "growth_of_its_distance_from_the_conduction_band_meV_per_GPa": {"HSE06": 89, "DD-r²SCAN": 117, "r²SCAN": 81}}], "agreement_of_the_methods": "Each of the defect's volumes and slopes has 3 methods. Of the 13 that aren't close to zero, they agree on every sign, and their range is a median 8% of the largest size. They agree on the order of the charges' volumes.", "series_in_HSE06": {"hydrostatic_pressure": {"volume_change_%": [-1.5, 0.0, 1.5], "pressure_GPa": [0.52, 0.0, -0.45], "band_gap_eV": [7.754, 7.702, 7.649], "charge_+1": {"change_in_formation_energy_meV": [128, 0, -113], "the_same_at_the_conduction_band_meV": [180, 0, -166], "mean_distance_from_Al_to_its_4_nearest_O_Å": [1.738, 1.739, 1.739], "mean_distance_from_K_to_its_5_nearest_O_Å": [2.532, 2.537, 2.541]}, "charge_0": {"change_in_formation_energy_meV": [136, 0, -124], "mean_distance_from_K_to_its_4_nearest_O_Å": [2.495, 2.502, 2.508], "mean_distance_from_Al_to_its_4_nearest_O_Å": [1.736, 1.738, 1.739]}, "(+1/0)_above_the_valence_band_eV": [0.555, 0.547, 0.536]}, "biaxial_strain_on_(0 0 1)": {"strain_%": [-2.0, -1.0, 0.0, 1.0, 2.0], "stress_GPa": [-1.82, -0.88, 0.0, 0.78, 1.53], "volume_change_per_unit_strain": 1.85, "band_gap_eV": [7.834, 7.768, 7.702, 7.633, 7.55], "rise_of_the_valence_top_beyond_its_mean_slope_meV": [-1, -1, 0, 4, 21], "charge_+1": {"change_in_formation_energy_meV": [400, 192, 0, -172, -313], "the_same_at_the_conduction_band_meV": [532, 258, 0, -241, -466], "mean_distance_from_Al_to_its_4_nearest_O_Å": [1.737, 1.738, 1.739, 1.739, 1.739], "mean_distance_from_K_to_its_5_nearest_O_Å": [2.524, 2.531, 2.537, 2.54, 2.542]}, "charge_0": {"change_in_formation_energy_meV": [403, 193, 0, -175, -327], "mean_distance_from_K_to_its_4_nearest_O_Å": [2.485, 2.494, 2.502, 2.509, 2.516], "mean_distance_from_Al_to_its_4_nearest_O_Å": [1.733, 1.735, 1.738, 1.74, 1.742]}, "(+1/0)_above_the_valence_band_eV": [0.549, 0.548, 0.547, 0.543, 0.533]}, "uniaxial_stress_along_[1 0 0]_unless_another_is_named": {"strain_%": [-1.0, 0.0, 1.0], "stress_GPa": [-0.8, 0.0, 0.8], "volume_change_per_unit_strain": 0.89, "band_gap_eV": [7.733, 7.702, 7.657], "rise_of_the_valence_top_beyond_its_mean_slope_meV": [0, 0, 13], "charge_+1": {"direction": ["[0 1 0]", null, "[1 0 0]"], "change_in_formation_energy_meV": [34, 0, -103], "the_same_at_the_conduction_band_meV": [65, 0, -148], "mean_distance_from_Al_to_its_4_nearest_O_Å": [1.738, 1.739, 1.739], "mean_distance_from_K_to_its_5_nearest_O_Å": [2.531, 2.537, 2.536]}, "charge_0": {"direction": ["[1 1 0]", null, "[1 0 0]"], "change_in_formation_energy_meV": [68, 0, -113], "mean_distance_from_K_to_its_4_nearest_O_Å": [2.5, 2.502, 2.503], "mean_distance_from_Al_to_its_4_nearest_O_Å": [1.738, 1.738, 1.74]}, "(+1/0)_above_the_valence_band_eV": [0.581, 0.547, 0.537]}}, "run_times": ["HSE06 relaxation and search for lower states of the perfect supercell, in the DFT code (144 atoms): 24 s on one H200.", "HSE06 relaxation and search for lower states, in the DFT code, 2 runs (145 atoms): 25 to 29 s each on one H100.", "HSE06 relaxations and searches for lower states under strain of the perfect supercell, in the DFT code, 2 runs (144 atoms): 36 to 37 s each on one H100.", "HSE06 relaxations and searches for lower states under strain of the perfect supercell, in the DFT code, 3 runs (144 atoms): 38 to 68 s each on one H200.", "HSE06 relaxations and searches for lower states under strain, in the DFT code, 2 runs (145 atoms): 141 to 165 s each on one H100.", "DD-r²SCAN relaxation and search for lower states of the perfect supercell, in the DFT code (144 atoms): 47 s on one H200.", "DD-r²SCAN relaxation and search for lower states, in the DFT code, 2 runs (145 atoms): 37 to 62 s each on one H100.", "r²SCAN relaxation and search for lower states of the perfect supercell, in the DFT code (144 atoms): 97 s on 8 vCPUs (AMD EPYC).", "r²SCAN relaxation and search for lower states, in the DFT code, 2 runs (145 atoms): 127 to 256 s each on 8 vCPUs (AMD EPYC 9755)."]}